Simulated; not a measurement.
{"reaction": "Si(CH3)4 + CH3SH → Si(CH3)3(SCH3) + CH4", "what": "Protolysis in the gas: the CH3S of CH3SH takes the place of CH3 on Si, and that leaves with its H.", "about": "One reaction of two uncharged molecules in the gas. The first is a precursor for atomic layer or chemical vapour deposition, a fragment of one or the product of its earlier exchanges, and the other a co-reactant, etchant, by-product or radical that it may meet. Such reactions run where doses overlap, and are only analogues of those on a surface. The reaction was listed by rule, so the same pair may react faster in another way, and its molecules may never have been made. Each is taken as a monomer, though some, such as BH3 and many of Al's, dimerise. Formulas show which atoms are joined, and no multiple bonds.", "method": {"program": "PySCF 2.15.1, in Gaussian basis sets with density fitting. Elements beyond Kr have scalar-relativistic core potentials, and lighter ones no relativity.", "search": "The learned potential OrbMol-v2 searched each molecule's shapes, conformers and spins. It sought the path from random guesses with the bonds half made, and by drawing the free molecules together, and followed each saddle down on both sides. Isomers of one complex are taken to interconvert freely.", "structures": "The lowest few forms of each molecule and the lowest path's saddles were relaxed in ωB97X-D3(BJ), in def2-TZVP with def2-SVP on C and H. So were that path's intermediates, and the reactants' complex and the deepest one where the potential binds them by over 34 kJ/mol, in one whole spin. That functional also gave the harmonic vibrations (by finite differences), the dipoles, the Mayer bond orders and the Hirshfeld charges, whose free atoms are spherical, spin-restricted Hartree–Fock ones.", "energies": "Single points on those structures in def2-TZVPD, with no counterpoise correction. ωB97M-V is the main method, and each molecule has the spin that is lowest in it. Open shells are unrestricted, and so is a singlet saddle, pair's complex or molecule with a partly filled d shell, where ωB97X-D3(BJ) finds that lower. Those states were tested for stability only in that functional, from which the others start. The d⁰ molecules of Cr, Ru and Os were tested too, unless a doubt says otherwise, but are taken as open shells only where all four functionals prefer that by 8 kJ/mol or more, since exact exchange favours it. Other singlet molecules are restricted and untested. r²SCAN has no exact exchange, and usually puts barriers too low. Spin–orbit coupling is left out, but for the levels of free O, OH and halogen atoms, which are from separate first-order PBE0 runs in our DFT code.", "CCSD(T)": "On restricted Hartree–Fock orbitals with a frozen core, in def2-TZVPP, plus MP2's change on going to def2-QZVPP. It isn't extrapolated to a complete basis. Transition metals' outer s and p shells, and the d shells of Ga to Br and In to I, are correlated in these valence bases with no counterpoise correction, which overbinds their saddles and complexes (by up to 26 kJ/mol, or 39%, in a few tests in MP2).", "thermal_terms": "Ideal gases at 1 bar, of rigid rotors with unscaled harmonic vibrations, each in one conformer. The entropy of modes under about 100 cm⁻¹ is damped by Grimme's formula. All the methods share these terms.", "rates": "Transition-state theory from the free reactants over each saddle, with Eckart's tunnelling. That is in series with their meeting, as hard spheres 5 Å across, and with the products' parting, by detailed balance with such a meeting (or for a single product, with its falling apart at kT/h). They're forward rates, in the limit of high pressure, with any complex in a steady state. An error of 10 kJ/mol changes one eightfold at 300 °C. The shared entropies' error can be tenfold too, and isn't in the spread."}, "known_errors": ["Against measurements on small molecules, ωB97M-V missed three of our five marks. Its reaction enthalpies are off by 7 kJ/mol on average (8%) in 27 cases with no transition metal, which passed, and by 20 (24%) in 14 with one, which missed. Its 16 rates of abstraction are off threefold on average, which passed. Its 12 other rates are off twentyfold, and their changes between like cases by 106%, which missed. The worst are its only two of transition metals: Ti(NMe2)4 with NH3 is ten million times too slow, for no known reason, and Fe(CO)4 with H2, which changes spin, 20,000 times too fast. Its 20 activation energies are off by 7 kJ/mol (42%), which missed. In that order CCSD(T), which lacks that Ti case, is off by 6%, 16%, elevenfold, eightfold and 21%. Four more cases have no calculated rate. Nearly all the rates are of silanes and germanes, and none is of Mo, W, Ru, Rh or Ir, nor of an exchange between centres, a silylation, an addition to an oxo or a transfer of O.", "In 47 random cases with a rate, most of them small, a separate search from other random starts gave one over ten times higher in 1 (2%), by 300,000 times, and over ten times lower in 2.", "DFT refines only the potential's lowest saddle for a stage, unless that fails. "], "molecules": {"Si(CH3)4": {"spin": "singlet", "reacting_bonds": ["Si–C 1.88 Å, order 1.12"], "charges_e": ["Si +0.39"], "dipole_D": 0.0, "symmetry_number": 12}, "CH3SH": {"spin": "singlet", "reacting_bonds": ["H–S 1.34 Å, order 0.98"], "dipole_D": 1.59, "symmetry_number": 1}, "Si(CH3)3(SCH3)": {"spin": "singlet", "reacting_bonds": ["Si–S 2.14 Å, order 1.10"], "charges_e": ["Si +0.35"], "dipole_D": 1.82, "symmetry_number": 1}, "CH4": {"spin": "singlet", "reacting_bonds": ["H–C 1.10 Å, order 1.00"], "dipole_D": 0.0, "symmetry_number": 12}}, "reaction_enthalpy_at_298_K_kJ_mol": {"ωB97M-V": -63.3, "PW6B95-D3(BJ)": -68.3, "PBE0-D3(BJ)": -67.3, "r²SCAN-D4": -67.8, "CCSD(T)": -65.1, "range": "5.0 kJ/mol, 8% of their mean size", "signs": "agree"}, "of_which_zero_point_kJ_mol": 3.8, "reaction_entropy_at_298_K_J_mol_K": -3.6, "ωB97M-V_reaction_free_energy_at_1_bar_kJ_mol": {"100 °C": -61.5, "200 °C": -60.3, "300 °C": -59.0, "400 °C": -57.6}, "paths": [{"whole_spin": "singlet", "tries": 128, "path": "The lowest found. A lower one may exist.", "stages": [{"saddle_between": "the reactants' complex and the products' complex, by descents on the potential, whose saddle is like this one", "imaginary_mode_cm-1": "886i", "enthalpy_over_the_free_reactants_at_298_K_kJ_mol": {"ωB97M-V": 223.9, "PW6B95-D3(BJ)": 215.9, "PBE0-D3(BJ)": 205.3, "r²SCAN-D4": 202.9, "CCSD(T)": 228.5, "range": "25.6 kJ/mol, 12% of their mean size", "signs": "agree"}, "of_which_zero_point_kJ_mol": 1.8, "entropy_at_298_K_J_mol_K": -156.3, "parting": ["Si–C 2.21 Å, order 0.54", "H–S 1.79 Å, order 0.36"], "forming": ["Si–S 2.65 Å, order 0.48", "H–C 1.28 Å, order 0.48"], "other_bonds_between_the_two": ["Si–H 1.81 Å, order 0.18"], "charge_on_the_first_reactants_atoms_e": 0.2, "structure_Å": "C 0.00 0.00 0.00; H -0.88 0.35 0.57; H -0.01 -1.10 0.04; H -0.11 0.34 -1.04; Si 1.57 0.67 0.76; C 2.10 2.02 -0.46; H 3.01 2.56 -0.15; H 2.34 1.51 -1.41; H 1.31 2.76 -0.68; C 3.13 -0.33 0.97; H 3.79 -0.19 0.11; H 2.89 -1.39 1.11; H 3.68 0.00 1.87; C 1.25 2.29 2.23; H 2.29 2.62 2.15; H 0.59 2.90 1.61; H 0.95 2.41 3.28; C 1.98 -0.58 4.06; H 2.77 -1.32 3.83; H 2.45 0.42 4.09; H 1.60 -0.79 5.07; S 0.64 -0.65 2.86; H 0.93 1.06 2.41"}]}], "rates": {"°C": [100, 200, 300, 400], "log10_rate_constant_cm3_per_molecule_and_s": {"ωB97M-V": [-45.7, -39.1, -34.7, -31.5], "PW6B95-D3(BJ)": [-44.6, -38.2, -33.9, -30.9], "PBE0-D3(BJ)": [-43.1, -37.0, -33.0, -30.1], "r²SCAN-D4": [-42.8, -36.7, -32.7, -29.9], "CCSD(T)": [-46.4, -39.6, -35.1, -31.9], "range": [3.6, 2.9, 2.4, 2.0]}, "ωB97M-V_log10_chance_per_collision": [-36.3, -29.7, -25.3, -22.3], "ωB97M-V_limited_at_300_°C_by": "a saddle", "ωB97M-V_tunnelling_factor_at_the_highest_saddle": [1.7, 1.4, 1.2, 1.2]}, "run_times": ["search over shapes, conformers and spins, with the learned potential OrbMol-v2, 4 runs (5 to 18 atoms): 9 to 30 s each on 4 vCPUs (AMD EPYC, Intel Xeon).", "ωB97X-D3(BJ) relaxations and vibrations, and single points in four functionals, in PySCF, 2 runs (17 to 18 atoms): 282 to 401 s each on 8 vCPUs (AMD EPYC).", "ωB97X-D3(BJ) relaxations and vibrations, and single points in four functionals, in PySCF, 2 runs (5 to 6 atoms): 15 to 39 s each on 4 vCPUs (AMD EPYC).", "search for a reaction's path, with the learned potential OrbMol-v2, 2 runs (23 atoms): 646 to 676 s each on 16 vCPUs (AMD EPYC).", "ωB97X-D3(BJ) saddle search and vibrations, and single points in four functionals, in PySCF (23 atoms): 1,160 s on 8 vCPUs (AMD EPYC).", "CCSD(T) in a triple-zeta basis, and MP2 in that and a quadruple-zeta one, in PySCF (23 atoms): 3,043 s on 32 vCPUs (AMD EPYC).", "CCSD(T) in a triple-zeta basis, and MP2 in that and a quadruple-zeta one, in PySCF, 2 runs (17 to 18 atoms): 1,135 to 2,267 s each on 16 vCPUs (AMD EPYC).", "CCSD(T) in a triple-zeta basis, and MP2 in that and a quadruple-zeta one, in PySCF, 2 runs (5 to 6 atoms): 7 to 28 s each on 4 vCPUs (AMD EPYC)."]}